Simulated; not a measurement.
{"formula": "Fr2PbO3", "space_group": "Cmcm", "property": "Bader charges", "method": {"name": "r²SCAN, with Bader's analysis of the density", "program": "our DFT code", "known_error": "In our tests on over 100 crystals, our DFT code's and VASP's mean charges of an element differed by 0.01 e in the median, and by about 0.3 e at most, in perchlorates, where our DFT code's match a calculation with all the electrons."}, "notes": ["A Bader charge is not an oxidation state: in a salt it's usually smaller, and in an alloy it also counts how the atoms share the space.", "Our own script averages the atoms' charges, and gives any maximum of the density on a bond between two like atoms of a non-metal or metalloid to those atoms.", "The values leave out spin–orbit coupling.", "The remaining notes are on the crystal's structure and ground state.", "Nearly all the compounds of Fr from which the hull is built are copies of like elements' compounds, so a missing competing phase is likelier than usual.", "The gap in r²SCAN is typically 20 to 30% too narrow, by our tests."], "values": {"mean_charges_e": {"Fr": 0.85, "Pb": 1.91, "O": -1.2}, "mean_basin_volumes_Å3": {"Fr": 36.9, "Pb": 16.8, "O": 17.3}}, "structure": {"cell": {"a": 11.652, "b": 7.987, "c": 6.129}, "sites": [["Fr", "8g", 0.1632, 0.148, 0.25], ["Pb", "4c", 0, 0.5873, 0.25], ["O", "4c", 0, 0.8433, 0.25], ["O", "8e", 0.3789, 0, 0]], "relaxed_in": "r²SCAN", "starting_structure": "a guess, made by putting other elements into another crystal's structure, with its cell estimated from like compounds, by learned potentials and a fit to DFT's volumes"}, "ground_state": {"method": "r²SCAN", "program": "our DFT code", "energy_above_hull_meV_per_atom": 0, "magnetic_order": "none"}, "run_times": {"this_property": ["Our DFT code, r²SCAN single point with Bader charges (12 atoms, 144 k-points): 31 s on 4 vCPUs (Intel Xeon)."]}}